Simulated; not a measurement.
{"material": "P-4m2 AlGaAs₂(100) [zincblende (110)] on R-3m Bi₂Te₃(0001)", "family": "junctions of semiconductors and insulators", "design": {"substrate": "Bi2Te3", "film": "AlGaAs2", "fit": 1}, "method": "One abrupt interface between two stoichiometric slabs in vacuum, at 0 K, with the film strained to the substrate. Indices are on the axes of each space group's standard setting. Each crystal was relaxed beforehand in r²SCAN+rVV10 in VASP. The learned potential PET-MAD ranked its faces and endings, and with D3 chose the arrangement, and but for magnetic metals and some other magnets set the film's thinning and inner displacements and each slab's far face, which DFT holds as they are. r²SCAN+rVV10 in our DFT code (PAW, 480 eV, dipole correction) relaxed up to 6 Å on each side of the interface, and the same atoms of each slab alone, for up to three pairs of endings. The values are those of the pair with the highest work of separation less the cost of its two cuts, which is the potential's less what the bare slabs gain in DFT. Band edges are those of the unstrained bulk crystals in HSE06, plus any spin–orbit shift, lined up by the atoms' potentials in each slab's middle, and followed to the interface along any field there. The spin–orbit shifts of Bi₂Te₃ are HSE06's own, on that build. They're how far the whole zone's edges move, against the mean potential, when the coupling is turned on. The spin–orbit shifts of AlGaAs₂ are from r²SCAN in VASP.", "check_against_measurements": {"summary": "The valence offsets were compared with published measurements on 103 pairs, whatever face was measured, and the conduction offsets on 40, many of them derived from measured gaps. They were 0.91 and 0.93 eV off (root mean square). Half of the valence offsets were within 0.38 eV, but 19 missed by over 1 eV, and the worst by 3.9 eV. Sorted afterwards, those with a face that is said to be made neutral by a partly filled plane, or with a warning of a field, did no better than predicting no change, and those with a gap of over 6 eV were about 1.2 eV off. The work and the dipole are unchecked. About a fifth of the library was added after this comparison: most of its magnets, ordered alloys and semimetals, every crystal of over 24 atoms, and those with Pr, Nd or a noble gas.", "properties": {"valence offset": {"bar": "missed, with a mean error in a change of 0.92 eV, against a bar of 0.35 and 1.76 for predicting no change", "least_change_taken_as_resolved": "0.95 eV"}, "conduction offset": {"bar": "missed, with a mean error in a change of 0.70 eV, against a bar of 0.35 and 1.42 for predicting no change", "least_change_taken_as_resolved": "0.95 eV"}}}, "known_limit": "Our DFT code often warns that a k-mesh, which is shifted off Γ, lacks the crystal's symmetry. For 107 bulk crystals with that warning, the HSE06 gaps were within 0.1 eV of VASP's. Its effect on the slabs is untested.", "warnings": ["Under this face, AlGaAs₂'s ordered cell has planes with unlike shares of Ga and Al, where a random alloy's are alike. So its bare levels and the values belong to this ordering and ending, and needn't be the alloy's.", "AlGaAs₂ is a small ordered cell, which stands for a crystal whose mixed atoms are usually disordered. Its gap and band edges may differ from a random one's by a few tenths of an eV.", "Nothing tests how far the two crystals would react in time, or whether this interface could be grown. Other faces, endings or oxygen contents can give very different values."], "caution": "Some of these results are doubtful; see the notes after them.", "substrate": {"formula": "Bi2Te3", "space_group": "R-3m", "lattice_lengths_A": [4.393, 4.393, 31.582], "face": "(0001)", "cells_in_the_ending": 1, "outer_planes_before_relaxing": "Te, Bi at 1.7 Å", "on_the_relaxed_bare_face": "each element's outermost atom lies at a depth of 0.0 Å for Te and 1.7 Å for Bi", "hse06_gap_eV": 0.08, "r2scan_rvv10_gap_without_spin_orbit_coupling_eV": 0.72, "spin_orbit_coupling_included": true, "bare_ionisation_energy_eV": 5.3, "bare_electron_affinity_eV": 5.22}, "film": {"formula": "AlGaAs2", "space_group": "P-4m2", "lattice_lengths_A": [3.996, 3.996, 5.672], "face": "(100)", "cells_in_the_ending": 1, "outer_planes_before_relaxing": "AlAs, GaAs at 2.0 Å", "on_the_relaxed_bare_face": "each element's outermost atom lies at a depth of 0.0 Å for As, 0.7 Å for Al and 2.2 Å for Ga", "note": "The lattice lengths are the unstrained crystal's, and the bare levels the strained film's.", "hse06_gap_eV": 1.75, "r2scan_rvv10_gap_without_spin_orbit_coupling_eV": 1.46, "spin_orbit_coupling_included": true, "bare_ionisation_energy_eV": 5.25, "bare_electron_affinity_eV": 3.5}, "fit": "4 cells of AlGaAs₂(100) on 5 of Bi₂Te₃(0001), with [010] along [10-10], in 83.6 Å² and 171 atoms; the film is strained by −3.2% and −4.8% in the plane and +2.4% along its normal", "values": {"valence_offset_eV": null, "conduction_offset_eV": null, "work_of_separation_J_per_m2": 0.28, "shortest_distance_across_A": 3.03, "interface_dipole_eV": null, "alignment": null}, "standard_errors": {}, "definitions": {"valence_offset_eV": "The film's valence edge less the substrate's.", "conduction_offset_eV": "The film's conduction edge less the substrate's.", "work_of_separation_J_per_m2": "The energy to part the interface into two relaxed slabs, with the film still strained.", "shortest_distance_across_A": "The shortest distance between an atom of the substrate and one of the film.", "interface_dipole_eV": "How far joining raises the film's levels against the substrate's, from where a common vacuum level puts them."}, "search": ["the learned potential PET-MAD, with D3's dispersion, relaxed 32 placings of 2 pairs of endings, and has a work of separation of 0.30 J/m² for this one", "Bi₂Te₃ ends, before relaxing and in one cell of its face, in Te, Bi at 1.7 Å", "AlGaAs₂ ends, before relaxing and in one cell of its face, in AlAs, GaAs at 2.0 Å", "AlGaAs₂'s indices are on its ordered cell's axes, and its (100) is the (110) face of its parent zincblende"], "other_endings": null, "bonding": "shortest distance across 3.03 Å (Al–Te, the film's atom first); contacts within 1.17 times their covalent radii and 0.7 Å of both atoms' shortest: Al–Te 1.2 per nm² at 3.03 Å", "structure": {"cell_A": [[0.0, 7.609, 0.0], [-10.983, -3.805, 0.0], [0.0, 0.0, 67.2]], "symbols": "Te Bi Te Bi Te Te Bi Te Bi Te Te Bi Te Bi Te Te Bi Te Bi Te Te Bi Te Bi Te Te Bi Te Bi Te Te Bi Te Bi Te Te Bi Te Bi Te Te Bi Te Bi Te Te Bi Te Bi Te Te Bi Te Bi Te Te Bi Te Bi Te Te Bi Te Bi Te Te Bi Te Bi Te Te Bi Te Bi Te Ga As Al As Ga As Al As Ga As Al As Ga As Al As Ga As Al As Ga As Al As Ga As Al As Ga As Al As Ga As Al As Ga As Al As Ga As Al As Ga As Al As Ga As Al As Ga As Al As Ga As Al As Ga As Al As Ga As Al As Ga As Al As Ga As Al As Ga As Al As Ga As Al As Ga As Al As Ga As Al As Ga As Al As", "substrate_atoms": 75, "positions_from_the_learned_potential_A": [[-8.78, 0.0, 6.54], [-6.58, 1.27, 8.25], [-8.78, 2.54, 10.31], [-8.79, 0.0, 12.35], [-6.59, 1.27, 14.07], [-8.79, 2.54, 17.08], [-6.59, 3.8, 18.8], [-6.59, 1.27, 20.84], [-8.79, 2.54, 22.87], [-6.59, 3.8, 24.59], [-6.59, 1.27, 27.61], [-8.79, 2.54, 29.33], [-8.79, -0.02, 31.26], [-6.6, 1.23, 33.34], [-8.79, 2.52, 35.0], [-4.39, 0.0, 6.54], [-2.19, 1.27, 8.25], [-4.39, 2.54, 10.31], [-4.39, 0.0, 12.35], [-2.2, 1.27, 14.07], [-4.39, 2.54, 17.08], [-2.2, 3.8, 18.8], [-2.2, 1.27, 20.84], [-4.39, 2.54, 22.87], [-2.2, 3.8, 24.59], [-2.2, 1.27, 27.61], [-4.39, 2.54, 29.33], [-4.36, 0.0, 31.35], [-2.21, 1.32, 33.49], [-4.54, 2.53, 35.1], [-6.58, 3.81, 6.54], [-4.39, 5.08, 8.25], [-6.59, -1.26, 10.31], [-6.59, 3.8, 12.35], [-4.39, 5.07, 14.07], [-6.59, -1.27, 17.08], [-4.39, -0.0, 18.8], [-4.39, 5.07, 20.84], [-6.59, -1.27, 22.87], [-4.39, -0.0, 24.59], [-4.39, 5.07, 27.61], [-6.59, -1.27, 29.33], [-6.64, 3.86, 31.51], [-4.36, 5.02, 33.44], [-6.49, -1.27, 35.22], [-10.98, -3.8, 6.54], [-8.78, -2.53, 8.25], [-10.98, -1.26, 10.31], [-10.98, -3.8, 12.35], [-8.79, -2.54, 14.07], [-10.98, -1.27, 17.08], [-8.79, -0.0, 18.8], [-8.79, -2.54, 20.84], [-10.98, -1.27, 22.87], [-8.79, -0.0, 24.59], [-8.79, -2.54, 27.61], [-0.0, 2.54, 29.33], [-10.97, 3.8, 31.47], [-8.8, -2.55, 33.49], [-0.19, 2.55, 35.4], [-2.19, 3.81, 6.54], [-10.98, 1.27, 8.25], [-2.19, 6.34, 10.31], [-2.2, 3.8, 12.35], [-0.0, 5.07, 14.07], [-2.2, 6.34, 17.08], [-0.0, 7.61, 18.8], [-0.0, 5.07, 20.84], [-2.2, 6.34, 22.87], [-0.0, 7.61, 24.59], [-10.98, 1.27, 27.61], [-2.2, 6.34, 29.33], [-2.24, 3.8, 31.38], [-10.96, 1.2, 33.38], [-2.02, 6.35, 35.08], [-10.3, -3.23, 59.91], [-6.0, -1.33, 60.66], [-7.09, -1.33, 58.46], [-8.54, 4.38, 58.29], [-9.88, -3.23, 56.26], [-5.84, -1.33, 56.32], [-7.11, -1.33, 54.25], [-8.54, 4.38, 54.25], [-9.86, -3.25, 52.2], [-5.8, -1.35, 52.2], [-7.11, -1.33, 50.15], [-8.54, 4.38, 50.15], [-9.86, -3.25, 48.11], [-5.8, -1.35, 48.11], [-7.11, -1.33, 46.06], [-8.54, 4.38, 46.06], [-9.86, -3.25, 44.02], [-5.8, -1.35, 44.02], [-7.1, -1.34, 41.95], [-8.55, 4.37, 41.98], [-9.84, -3.24, 39.89], [-5.77, -1.35, 39.9], [-7.29, -1.35, 38.0], [-8.72, 4.37, 37.74], [-4.81, 4.38, 59.91], [-0.51, 6.28, 60.66], [-1.6, 6.28, 58.46], [-3.05, 4.38, 58.29], [-4.39, 4.37, 56.26], [-0.35, 6.28, 56.32], [-1.61, 6.28, 54.25], [-3.05, 4.38, 54.25], [-4.37, 4.36, 52.2], [-0.31, 6.26, 52.2], [-1.61, 6.28, 50.15], [-3.05, 4.38, 50.15], [-4.37, 4.36, 48.11], [-0.31, 6.26, 48.11], [-1.61, 6.28, 46.06], [-3.05, 4.38, 46.06], [-4.37, 4.36, 44.02], [-0.31, 6.26, 44.02], [-1.6, 6.26, 41.95], [-3.04, 4.37, 41.98], [-4.31, 4.35, 39.9], [-0.32, 6.27, 39.88], [-1.97, 6.28, 38.07], [-3.26, 4.33, 37.72], [-10.3, 0.57, 59.91], [-6.0, 2.48, 60.66], [-7.09, 2.47, 58.46], [-8.54, 0.57, 58.29], [-9.88, 0.57, 56.26], [-5.84, 2.47, 56.32], [-7.11, 2.47, 54.25], [-8.54, 0.57, 54.25], [-9.86, 0.56, 52.2], [-5.8, 2.46, 52.2], [-7.11, 2.47, 50.15], [-8.54, 0.57, 50.15], [-9.86, 0.56, 48.11], [-5.8, 2.46, 48.11], [-7.11, 2.47, 46.06], [-8.54, 0.57, 46.06], [-9.86, 0.56, 44.02], [-5.8, 2.46, 44.02], [-7.13, 2.46, 42.01], [-8.56, 0.55, 41.97], [-9.85, 0.54, 39.87], [-5.77, 2.45, 40.02], [-7.5, 2.46, 38.37], [-8.72, 0.54, 37.71], [-4.81, 0.57, 59.91], [-0.51, 2.48, 60.66], [-1.6, 2.47, 58.46], [-3.05, 0.57, 58.29], [-4.39, 0.57, 56.26], [-0.35, 2.47, 56.32], [-1.61, 2.47, 54.25], [-3.05, 0.57, 54.25], [-4.37, 0.56, 52.2], [-0.31, 2.46, 52.2], [-1.61, 2.47, 50.15], [-3.05, 0.57, 50.15], [-4.37, 0.56, 48.11], [-0.31, 2.46, 48.11], [-1.61, 2.47, 46.06], [-3.05, 0.57, 46.06], [-4.37, 0.56, 44.02], [-0.31, 2.46, 44.02], [-1.6, 2.46, 41.95], [-3.04, 0.55, 41.98], [-4.31, 0.56, 39.9], [-0.33, 2.46, 39.88], [-1.77, 2.47, 37.91], [-3.28, 0.61, 37.71]], "relaxed_positions_A": [[-8.78, 0.0, 6.54], [-6.58, 1.27, 8.25], [-8.78, 2.54, 10.31], [-8.79, 0.0, 12.35], [-6.59, 1.27, 14.07], [-8.79, 2.54, 17.08], [-6.59, 3.8, 18.8], [-6.59, 1.27, 20.84], [-8.79, 2.54, 22.87], [-6.59, 3.8, 24.59], [-6.59, 1.27, 27.61], [-8.79, 2.54, 29.33], [-8.78, -0.03, 31.29], [-6.58, 1.24, 33.32], [-8.78, 2.5, 34.97], [-4.39, 0.0, 6.54], [-2.19, 1.27, 8.25], [-4.39, 2.54, 10.31], [-4.39, 0.0, 12.35], [-2.2, 1.27, 14.07], [-4.39, 2.54, 17.08], [-2.2, 3.8, 18.8], [-2.2, 1.27, 20.84], [-4.39, 2.54, 22.87], [-2.2, 3.8, 24.59], [-2.2, 1.27, 27.61], [-4.39, 2.54, 29.33], [-4.37, -0.02, 31.32], [-2.19, 1.27, 33.42], [-4.48, 2.51, 35.08], [-6.58, 3.81, 6.54], [-4.39, 5.08, 8.25], [-6.59, -1.26, 10.31], [-6.59, 3.8, 12.35], [-4.39, 5.07, 14.07], [-6.59, -1.27, 17.08], [-4.39, 0.0, 18.8], [-4.39, 5.07, 20.84], [-6.59, -1.27, 22.87], [-4.39, 0.0, 24.59], [-4.39, 5.07, 27.61], [-6.59, -1.27, 29.33], [-6.61, 3.82, 31.42], [-4.38, 5.02, 33.42], [-6.53, -1.28, 35.2], [-10.98, -3.8, 6.54], [-8.78, -2.53, 8.25], [-10.98, -1.26, 10.31], [-10.98, -3.8, 12.35], [-8.79, -2.54, 14.07], [-10.98, -1.27, 17.08], [-8.79, 0.0, 18.8], [-8.79, -2.54, 20.84], [-10.98, -1.27, 22.87], [-8.79, 0.0, 24.59], [-8.79, -2.54, 27.61], [0.0, 2.54, 29.33], [-10.96, 3.82, 31.4], [-8.81, -2.54, 33.46], [-0.08, 2.54, 35.21], [-2.19, 3.81, 6.54], [-10.98, 1.27, 8.25], [-2.19, 6.34, 10.31], [-2.2, 3.8, 12.35], [0.0, 5.07, 14.07], [-2.2, 6.34, 17.08], [0.0, 7.61, 18.8], [0.0, 5.07, 20.84], [-2.2, 6.34, 22.87], [0.0, 7.61, 24.59], [-10.98, 1.27, 27.61], [-2.2, 6.34, 29.33], [-2.23, 3.8, 31.35], [-10.96, 1.2, 33.32], [-2.07, 6.32, 35.04], [-10.28, -3.23, 60.03], [-5.98, -1.33, 60.78], [-7.08, -1.33, 58.58], [-8.53, 4.38, 58.41], [-9.87, -3.23, 56.38], [-5.83, -1.33, 56.44], [-7.09, -1.33, 54.37], [-8.52, 4.38, 54.37], [-9.84, -3.25, 52.32], [-5.79, -1.35, 52.32], [-7.09, -1.33, 50.27], [-8.52, 4.38, 50.27], [-9.84, -3.25, 48.23], [-5.79, -1.35, 48.23], [-7.09, -1.33, 46.18], [-8.52, 4.38, 46.18], [-9.84, -3.25, 44.14], [-5.79, -1.35, 44.14], [-7.08, -1.34, 42.07], [-8.54, 4.37, 42.08], [-9.8, -3.23, 39.99], [-5.79, -1.34, 39.99], [-7.35, -1.34, 38.12], [-8.76, 4.38, 37.79], [-4.79, 4.38, 60.03], [-0.49, 6.28, 60.78], [-1.59, 6.28, 58.58], [-3.03, 4.38, 58.41], [-4.37, 4.38, 56.38], [-0.34, 6.28, 56.44], [-1.6, 6.28, 54.37], [-3.03, 4.38, 54.37], [-4.35, 4.36, 52.32], [-0.3, 6.26, 52.32], [-1.6, 6.28, 50.27], [-3.03, 4.38, 50.27], [-4.35, 4.36, 48.23], [-0.3, 6.26, 48.23], [-1.6, 6.28, 46.18], [-3.03, 4.38, 46.18], [-4.35, 4.36, 44.14], [-0.3, 6.26, 44.14], [-1.6, 6.26, 42.09], [-3.06, 4.37, 42.07], [-4.32, 4.37, 39.97], [-0.28, 6.27, 40.04], [-1.97, 6.28, 38.32], [-3.25, 4.36, 37.77], [-10.28, 0.58, 60.03], [-5.98, 2.48, 60.78], [-7.08, 2.48, 58.58], [-8.53, 0.57, 58.41], [-9.87, 0.57, 56.38], [-5.83, 2.47, 56.44], [-7.09, 2.47, 54.37], [-8.52, 0.57, 54.37], [-9.84, 0.56, 52.32], [-5.79, 2.46, 52.32], [-7.09, 2.47, 50.27], [-8.52, 0.57, 50.27], [-9.84, 0.56, 48.23], [-5.79, 2.46, 48.23], [-7.09, 2.47, 46.18], [-8.52, 0.57, 46.18], [-9.84, 0.56, 44.14], [-5.79, 2.46, 44.14], [-7.11, 2.46, 42.11], [-8.55, 0.55, 42.07], [-9.81, 0.55, 39.97], [-5.78, 2.46, 40.07], [-7.51, 2.46, 38.41], [-8.75, 0.55, 37.76], [-4.79, 0.58, 60.03], [-0.49, 2.48, 60.78], [-1.59, 2.48, 58.58], [-3.03, 0.57, 58.41], [-4.37, 0.57, 56.38], [-0.34, 2.47, 56.44], [-1.6, 2.47, 54.37], [-3.03, 0.57, 54.37], [-4.35, 0.56, 52.32], [-0.3, 2.46, 52.32], [-1.6, 2.47, 50.27], [-3.03, 0.57, 50.27], [-4.35, 0.56, 48.23], [-0.3, 2.46, 48.23], [-1.6, 2.47, 46.18], [-3.03, 0.57, 46.18], [-4.35, 0.56, 44.14], [-0.3, 2.46, 44.14], [-1.61, 2.46, 42.1], [-3.06, 0.56, 42.07], [-4.32, 0.56, 39.98], [-0.3, 2.46, 40.05], [-1.93, 2.46, 38.28], [-3.27, 0.57, 37.77]], "largest_force_eV_per_A": 0.025}, "notes_on_the_results": {"warnings": ["Spin–orbit coupling may close or invert Bi₂Te₃'s gap, so its edges may be out by a few tenths of an eV.", "The comparison with measurements had no search of the whole zone, and took every spin–orbit shift from r²SCAN, so it doesn't test how the edges of Bi₂Te₃ are found here."], "why_null": "Values of valence_offset_eV, conduction_offset_eV, interface_dipole_eV, alignment and other_endings that aren't known to be sound are left out."}, "run_times": ["structure search with the learned potential PET-MAD and D3 (171 atoms): 282 s on 16 vCPUs (AMD EPYC).", "r²SCAN+rVV10 potentials and edges of a bulk crystal in our DFT code, 2 runs (4 to 5 atoms): 7 s each on 16 vCPUs (AMD EPYC, Intel Xeon).", "HSE06 band edges of a bulk crystal in our DFT code, 2 runs (4 to 5 atoms): 9 to 10 s each on 16 vCPUs (AMD EPYC).", "r²SCAN+rVV10 relaxation of a slab in our DFT code, 5 runs (75 to 171 atoms): 39 to 721 s each on 16 vCPUs (AMD EPYC).", "r²SCAN+rVV10 single point of a slab in our DFT code, 5 runs (75 to 171 atoms): 59 to 546 s each on 16 vCPUs (AMD EPYC, Intel Xeon).", "HSE06 band edges of Bi₂Te₃, at listed points and over the zone, in our DFT code (5 atoms): 14 s on 16 vCPUs (AMD EPYC).", "HSE06 band edges of Bi₂Te₃ over the zone, without and with spin–orbit coupling, each started from r²SCAN, in our DFT code (5 atoms): 174 s on 16 vCPUs (Intel Xeon).", "HSE06 band edges of AlGaAs₂, at listed points and over the zone, in our DFT code (4 atoms): 11 s on 16 vCPUs (AMD EPYC)."]}